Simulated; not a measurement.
{"title": "Ordered monolayers of R–SO₃H (R = phenyl) on bare RuAl(110)", "method": "Plane-wave PAW DFT in VASP 6.6.1, at 0 K with no vibrations. rev-vdW-DF2 relaxed the structures, and r²SCAN+rVV10, optB88-vdW and BEEF-vdW are single points on those. The three vdW-DFs use VASP's recommended PAW datasets at 500 eV, and r²SCAN+rVV10 harder ones at 600 eV. The single points have real-space projectors, a dipole correction and on a metal a finer mesh of k-points than the relaxations. Smearing is Gaussian, of 0.15 eV on a metal and otherwise 0.03, and energies are extrapolated to none. At each density, rigid molecules with extended chains were packed from random starts, the learned potential PET-MAD-S with D3 relaxed and varied the best of those, and DFT relaxed the lowest few. The free molecule is the lowest of up to four conformers, with its chain extended. A further search started with a ring lying flat on the face, and kept only layers whose every molecule is bound to it.", "known_errors": "This kind of calculation missed our marks against measured monolayers, each of which was compared at its measured density, or else at the one with the lowest energy per molecule. For 33 layers the change of work function was off by 0.5 to 0.6 eV (69 to 87%, by the functional), mostly too negative, which is about as poor as guessing one value. Only 8 of those were measured from a clean face, and there rev-vdW-DF2 was off by 0.4 eV (56%). The tilts of 22 were off by 23° (109%), mostly too large. The thicknesses of 13 were off by 18%, and the densities of 18 by 19%, both mostly too small. The energies are unchecked. A second, harder search of 55 random layers found a packing over 0.1 eV lower for 3 of them, by up to 0.3 eV (16%). It moved their changes of work function, which depend strongly on the packing, by about 0.14 eV (12%) on average, and by up to 1.6 eV. Finer k-points moved 16 layers' energies by at most 0.02 eV (0.3% on average). The layer is a perfect crystal with at most three molecules in its cell, on a flat face. So small a cell can space the heads unevenly, which overstates a layer's crowding. A real layer has disordered chains, domains and pinholes, and may rebuild the face, as thiolates do on Cu, Ag and Au by binding adatoms. The search started from the stated form of the head, with acidic protons free to move, so another form may be lower. No barrier to forming the layer, or to its falling apart, was calculated. The energies leave out the entropy that a gas loses on binding, and any solvent, so they don't by themselves say which density forms. ", "face": {"name": "bare RuAl(110)", "made": "The slab was cut from the bulk crystal, with 4 atomic layers. The lowest 2 are held at the bulk's places. It keeps the lattice constants of r²SCAN+rVV10, and was relaxed again in each layer's own cell.", "caveat": "In r²SCAN+rVV10 this slab is slightly lower with weak magnetic moments, which may be an artefact of the functional."}, "molecule": {"formula": "C₆H₆O₃S", "smiles": "OS(=O)(=O)c1ccccc1", "R": "phenyl"}, "equation": "R–SO₃H → RSO₃* + ½ H₂", "notation": "* marks what is on the face, and a negative energy is downhill from the clean face and the gas. A tilt is from the face's normal, and the thickness runs from the clean face's highest atom to each molecule's highest, both other than H, and is averaged over the cell's molecules. The change of work function is that of the vacuum level over the face, against that under the slab.", "layers": [{"molecules_per_nm²": 3.99, "area_per_molecule_Å²": 25.1, "molecules_in_the_cell": 2, "k_points": "7×5", "energy_of_the_equation_per_molecule_eV": {"rev-vdW-DF2": -2.0, "r²SCAN+rVV10": -2.14, "optB88-vdW": -2.22, "BEEF-vdW": -1.59}, "energy_per_area_in_rev-vdW-DF2_eV_per_nm²": -8.0, "change_of_work_function_eV": {"rev-vdW-DF2": -2.46, "r²SCAN+rVV10": -2.52, "optB88-vdW": -2.44, "BEEF-vdW": -2.32}, "work_function_of_the_clean_slab_eV": {"rev-vdW-DF2": 4.94, "r²SCAN+rVV10": 4.81, "optB88-vdW": 4.92, "BEEF-vdW": 4.91}, "tilt_of_each_tail_degrees": [6, 6], "thickness_Å": 7.1, "each_molecule's_bonds_to_the_face_Å": ["O–Al 2.10, O–Ru 2.24, O–Ru 2.24", "O–Al 2.10, O–Ru 2.24, O–Ru 2.24"], "packings_relaxed_with_the_potential": 78, "DFT's_other_packings_above_it_eV_per_molecule": [0.01]}, {"molecules_per_nm²": 3.19, "area_per_molecule_Å²": 31.3, "molecules_in_the_cell": 2, "k_points": "5×6", "energy_of_the_equation_per_molecule_eV": {"rev-vdW-DF2": -2.11, "r²SCAN+rVV10": -2.38, "optB88-vdW": -2.1, "BEEF-vdW": -1.19}, "energy_per_area_in_rev-vdW-DF2_eV_per_nm²": -6.7, "change_of_work_function_eV": {"rev-vdW-DF2": -1.4, "r²SCAN+rVV10": -1.44, "optB88-vdW": -1.37, "BEEF-vdW": -1.26}, "work_function_of_the_clean_slab_eV": {"rev-vdW-DF2": 4.95, "r²SCAN+rVV10": 4.82, "optB88-vdW": 4.92, "BEEF-vdW": 4.91}, "tilt_of_each_tail_degrees": [88, 7], "thickness_Å": 5.6, "each_molecule's_bonds_to_the_face_Å": ["O–Al 1.96, C–Ru 2.13, C–Ru 2.16, O–Ru 2.19, C–Ru 2.29, C–Ru 2.34, C–Ru 2.35, C–Al 2.40, C–Al 2.40, C–Ru 2.41", "O–Al 2.03, O–Ru 2.25, O–Ru 2.33"], "packings_relaxed_with_the_potential": 80, "DFT's_other_packings_above_it_eV_per_molecule": [0.2], "doubts": ["Some of these results are doubtful; see the notes after them."], "notes_on_the_results": {"doubts": ["A ring has leant over, and binds the metal through its own carbons, so its values are unlike an upright layer's, which in BEEF-vdW is often the lower."]}}], "between_the_densities": {"molecules_per_nm²_with_the_lowest_energy_per_molecule": {"rev-vdW-DF2": 3.19, "r²SCAN+rVV10": 3.19, "optB88-vdW": 3.99, "BEEF-vdW": 3.99}, "one_density_is_within_0.05_eV_of_the_lowest_in_every_method": false, "energy_of_each_added_molecule_eV": {"from 3.19 to 3.99 per nm²": {"rev-vdW-DF2": -1.6, "r²SCAN+rVV10": -1.2, "optB88-vdW": -2.7, "BEEF-vdW": -3.2}}, "note": "An added molecule's energy is a small difference between two layers, which magnifies their errors several times."}, "structure_of_one_layer": {"molecules_per_nm²": 3.99, "cell_Å": [[5.954, 0.0, 0.0], [0.0, 8.42, 0.0], [0.0, 0.0, 30.0]], "atoms_Å": ["Ru 2.98 6.31 1.00 held", "Al 4.47 0.00 1.00 held", "Ru 2.98 0.00 3.10 held", "Al 4.47 2.10 3.10 held", "Ru 2.98 2.10 5.18", "Al 4.46 4.22 5.20", "Ru 2.95 4.17 7.30", "Al 4.46 6.26 7.52", "Ru 2.98 2.10 1.00 held", "Al 4.47 4.21 1.00 held", "Ru 2.98 4.21 3.10 held", "Al 4.47 6.31 3.10 held", "Ru 2.98 6.31 5.29", "Al 4.47 -0.01 5.19", "Ru 3.00 0.04 7.30", "Al 4.47 2.14 7.25", "Ru 0.00 6.31 1.00 held", "Al 1.49 0.00 1.00 held", "Ru 0.00 0.00 3.10 held", "Al 1.49 2.10 3.10 held", "Ru 0.00 2.10 5.18", "Al 1.49 4.22 5.19", "Ru 0.03 4.17 7.30", "Al 1.49 6.37 7.52", "Ru 0.00 2.10 1.00 held", "Al 1.49 4.21 1.00 held", "Ru 0.00 4.21 3.10 held", "Al 1.49 6.31 3.10 held", "Ru -0.00 6.31 5.29", "Al 1.49 -0.01 5.20", "Ru -0.02 0.04 7.30", "Al 1.49 2.07 7.25", "O 0.24 3.98 9.53", "S 1.49 4.65 9.96", "O 2.74 3.98 9.53", "O 1.48 6.11 9.61", "C 1.47 4.53 11.72", "C 2.54 3.92 12.38", "C 2.48 3.79 13.77", "C 1.37 4.27 14.47", "C 0.31 4.88 13.79", "C 0.35 5.01 12.40", "H 3.40 3.55 11.80", "H 3.31 3.30 14.30", "H 1.33 4.16 15.56", "H -0.56 5.25 14.34", "H -0.48 5.46 11.85", "O 5.72 8.64 9.53", "S 4.47 7.97 9.96", "O 3.22 8.65 9.53", "O 4.46 6.52 9.61", "C 4.45 8.10 11.72", "C 3.33 7.63 12.40", "C 3.29 7.76 13.79", "C 4.35 8.37 14.47", "C 5.46 8.84 13.77", "C 5.52 8.71 12.38", "H 2.50 7.18 11.85", "H 2.42 7.39 14.34", "H 4.31 8.48 15.56", "H 6.28 9.33 14.29", "H 6.38 9.07 11.80"]}, "run_times": ["rev-vdW-DF2 relaxation of a molecule in VASP, with the learned potential PET-MAD-S choosing the steps (16 atoms): 421 s on 32 vCPUs (Intel Xeon).", "single points of a molecule in VASP, in rev-vdW-DF2, optB88-vdW, BEEF-vdW (16 atoms): 269 s on 32 vCPUs (AMD EPYC).", "single points of a molecule in VASP, in r²SCAN+rVV10 (16 atoms): 225 s on 32 vCPUs (AMD EPYC).", "rev-vdW-DF2 relaxation of a molecule in VASP, with the learned potential PET-MAD-S choosing the steps (2 atoms): 160 s on 8 vCPUs (AMD EPYC).", "single points of a molecule in VASP, in rev-vdW-DF2, optB88-vdW, BEEF-vdW (2 atoms): 206 s on 8 vCPUs (AMD EPYC).", "single points of a molecule in VASP, in r²SCAN+rVV10 (2 atoms): 183 s on 8 vCPUs (AMD EPYC).", "search over packings with the learned potential PET-MAD-S and D3, 4 runs (62 to 70 atoms): 210 to 393 s each on 32 vCPUs (AMD EPYC, Intel Xeon).", "rev-vdW-DF2 relaxation in VASP, with the learned potential PET-MAD-S choosing the steps, 7 runs (62 to 70 atoms): 1,094 to 1,814 s each on 32 vCPUs (AMD EPYC, Intel Xeon).", "rev-vdW-DF2 relaxation in VASP, with the learned potential PET-MAD-S choosing the steps, 7 runs (32 to 40 atoms): 778 to 1,566 s each on 16 vCPUs (AMD EPYC, Intel Xeon).", "single points in VASP, in rev-vdW-DF2, optB88-vdW, BEEF-vdW, 3 runs (62 to 70 atoms): 2,525 to 4,413 s each on 32 vCPUs (Intel Xeon).", "single points in VASP, in rev-vdW-DF2, optB88-vdW, BEEF-vdW, 3 runs (32 to 40 atoms): 2,331 to 3,586 s each on 16 vCPUs (AMD EPYC).", "single points in VASP, in r²SCAN+rVV10, 4 runs (32 to 70 atoms): 2,113 to 5,095 s each on 32 vCPUs (AMD EPYC, Intel Xeon).", "single points in VASP, in rev-vdW-DF2, with spin, 2 runs (62 to 70 atoms): 1,209 to 2,203 s each on 32 vCPUs (AMD EPYC, Intel Xeon)."]}